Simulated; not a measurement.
{"series": "XPS lines: the passivants of one N vacancy (at N124, a vacancy of N) in a stack of Al₂O₃ on GaN(0001), by the passivant", "what_changes": "the passivant. The atom with the hole differs too, as each member says", "about": "These values are gathered from the members' own records, and the series may have further members that aren't given here. A pair of members is compared in the methods that have both. The methods disagree on it if two put it in opposite orders, each by more than any stated margin, and it's otherwise too close to tell if one is within that margin. Signs are counted likewise. A percentage is null where the mean size is within the margin. Agreement between methods doesn't show that they're right.", "quantities": [{"quantity": "the change that the defect makes in an atom's Ga 2p binding energy, in eV, with the defect in charge +1", "methods_and_checks": ["XPS binding energies by ΔSCF in VASP 6.6.1, with plane waves to 420 eV and PAW potentials, in the screened hybrid HSE06, the meta-GGA r²SCAN and the GGA PBEsol, each self-consistent. A binding energy is the total energy with one core electron taken from one atom, less the ground state's, with the atoms held. The valence electrons relax about the hole. The hole is spherical and has no spin, and the other core electrons are frozen, so there are no multiplets, spin–orbit splittings, satellites or widths. The structures were relaxed beforehand in our DFT code's HSE06. The runs have the one k-point (¼, ¼, ¼). The electron leaves the cell, and the hole's periodic images are removed by this study's own solution of Komsa and Pasquarello's model, with the layers' calculated optical permittivities. That leaves a lone hole at its nearest interface, with the thick layer on each side going on for ever, and with any layer of under 8.5 Å between them as it is. No layer has free carriers. The defect has the lowest form that a search found near its site, from starts that were built by rule or proposed by learned potentials. It's named as it was built, and its bonds show what it became. Only a few of the added and near atoms have a hole. Most near ones were picked for a bond to an added atom or for the largest change of their potential in our DFT code, so they aren't typical. Each charge has the spin that a search for lower electronic states found in our DFT code, and keeps it with the hole. Of the charges that stayed at the defect, those given are up to three that HSE06 has lowest as the Fermi level crosses the gap of GaN, with the one at its top, and the neutral one of a bare O vacancy. None under −4 was tried, and those over +4 only for some impurities and added protons. The defect's own images are removed by that model too, with static permittivities, and its cell is lined up with the clean stack at the far atoms. Each binding energy is calculated as a difference from the same line in a gas. A shift uses no measured value. The valence edge of GaN is its bulk's, at the layer's middle in the clean stack, in each functional's own bands, and a crystal's includes spin–orbit coupling. Its distance from this cell's last filled level is our DFT code's, with r²SCAN's for PBEsol. A measurement from the Fermi level is higher by that level's height over the edge. Against measurements, this study's HSE06 values (r²SCAN's at metals) were off on average by 0.32 eV (28.4%) in 55 shifts of atoms at interfaces or defects (with the right sign in 50 of the 51 of 0.3 eV or more), 0.33 eV (12.1%) in 16 shifts between layers (with the right sign in 16 of the 16 of 0.3 eV or more) and 0.42 eV (42% of a typical shift of 1 eV) in 38 lines counted from another element's or from a metal's Fermi level. Our marks are 25% with nine right signs in ten for each of the first two groups, and 0.5 eV for the third. By those, the first misses. Without GeO₂'s values, whose miss led us to change Ge's PAW file, the first group was 0.29 eV (26.6%) off, and the first misses. 49 more measured values have no calculated one. A measured peak's assignment to a bonding is itself often inferred, and some were measured on another shell, as Ga's and Ge's 3d. Of the shifts in the first two groups, Ga's 6 were 0.39 eV (55%) off, too small. As a test of the frozen core, HSE06's shifts between gas molecules were set against all-electron ΔSCF in PySCF: Ga 2p was, on average over 2 shifts, 0.08 eV (5%) too large. Each value is one atom's, in one small model, and atoms of one bonding differ by a few tenths of an eV in a glass. The core is frozen but for the hole."], "members": [{"member": "a vacancy of N, with 2 F (built at N124), 1.1 Å into the GaN from interface 1: Ga139, 2.6 Å from the defect's centre, with bonds to two N and two O", "note": "With the defect in charge +1, 6 bonds beyond the defect's own atoms have formed or broken, so the changes include a rearrangement of the stack.", "HSE06": 0.78, "r²SCAN": 0.74, "PBEsol": 0.66}, {"member": "a vacancy of N, with O (built at N124), 1.5 Å into the GaN from interface 1: Ga139, bonded to the added O, with bonds to two N and two O", "HSE06": 0.93, "r²SCAN": 0.89, "PBEsol": 0.83}], "agreement": {"margin": 0.1, "all methods": {"on_each_member's_sign": {"agree": 2, "disagree": 0}, "on_each_pair's_order": {"agree": 1, "disagree": 0}}, "r²SCAN against HSE06": {"on_each_member's_sign": {"agree": 2, "disagree": 0}, "on_each_pair's_order": {"agree": 1, "disagree": 0}, "mean_difference": -0.04, "mean_absolute_difference_as_percent_of_the_mean_size": 4.7, "mean_absolute_difference_in_changes_between_members_as_percent_of_their_mean_size": 0.0}, "PBEsol against HSE06": {"on_each_member's_sign": {"agree": 2, "disagree": 0}, "on_each_pair's_order": {"agree": 1, "disagree": 0}, "mean_difference": -0.11, "mean_absolute_difference_as_percent_of_the_mean_size": 12.9, "mean_absolute_difference_in_changes_between_members_as_percent_of_their_mean_size": 13.3}}}]}